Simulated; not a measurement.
{"material": "amorphous Si₁₆Sb₈Se₇₆", "family": "chalcogenide glasses", "design": {"Ge": 0, "As": 0, "Sb": 8, "Si": 16, "Ga": 0, "chalcogens": {"Se": 100}}, "nominal_atomic_percent": {"Si": 16, "Sb": 8, "Se": 76.0}, "method": "One small cell of this glass. Two learned potentials were used, both NEPs fitted to r²SCAN-D3. The second is the first, fitted further with 1,739 structures of Sb with S, Se or Te. The second quenched this cell from the melt, at the density of its own larger glasses. The first's quench, which is also among the runs, only gave the glass's own record its density. r²SCAN-D3 in the DFT code relaxed the atoms without spin, with the volume held, and HSE06 was run on the result. A gap lies between a cell's highest filled and lowest empty levels at Γ. The gap without tail states leaves about four orbitals per hundred atoms out of each band. The formation energy is from the elements' crystals, with no correction. The quench is many orders of magnitude faster than any real melt's, and the glass has no hydrogen or pores, so a deposited film may be denser or lighter. This composition may crystallise or unmix when it is really melted. The potentials' structures are approximate, which can leave the gaps a little too narrow, and the second's haven't been compared with measurements. No glass with Sb and without Ge was compared with measurements.", "check_against_measurements": "None of these values has been checked against measurements.", "atoms_in_the_cell": {"Sb": 8, "Se": 61, "Si": 12}, "shows_crystalline_order": false, "formation_energy_ev_per_atom": -0.205, "r2scan_gap_ev": null, "r2scan_gap_without_tail_states_ev": 1.886, "hse06_gap_ev": null, "hse06_gap_without_tail_states_ev": 2.443, "relaxation": {"converged": true, "largest_force_left_ev_per_angstrom": 0.049}, "structure_from_the_learned_potential": {"cubic_cell_side_angstrom": 13.672, "positions_angstrom": {"Sb": [[7.431, 0.01, 4.892], [10.185, 11.889, 11.477], [8.577, 11.312, 7.976], [12.326, 12.511, 0.909], [1.44, 0.657, 10.342], [12.929, 1.075, 3.77], [5.709, 8.081, 10.296], [9.952, 2.924, 1.168]], "Se": [[8.092, 8.637, 0.248], [11.555, 1.298, 5.967], [1.571, 4.176, 4.635], [7.798, 1.621, 0.569], [10.406, 10.96, 0.183], [7.71, 12.602, 11.708], [10.597, 11.191, 6.318], [11.274, 7.233, 2.394], [7.981, 2.653, 10.806], [1.377, 8.736, 7.278], [1.41, 11.619, 11.369], [2.579, 4.264, 10.913], [10.847, 0.735, 12.105], [11.271, 6.223, 10.633], [9.998, 7.657, 7.415], [4.828, 2.267, 2.048], [12.3, 9.566, 9.337], [0.173, 3.476, 8.108], [9.243, 5.171, 13.628], [9.325, 0.165, 8.364], [5.992, 6.52, 8.243], [6.762, 11.554, 6.19], [5.966, 4.96, 4.25], [6.031, 6.132, 11.997], [4.897, 10.998, 11.939], [12.926, 4.702, 4.572], [10.799, 0.188, 2.552], [13.222, 8.68, 5.754], [3.044, 7.168, 6.084], [7.381, 3.005, 7.21], [0.232, 12.35, 4.263], [3.299, 9.422, 1.169], [6.115, 7.346, 0.372], [3.807, 11.125, 8.395], [12.92, 10.815, 2.797], [6.569, 8.173, 6.657], [2.907, 4.203, 13.265], [2.59, 1.526, 2.045], [3.057, 8.179, 10.46], [4.728, 4.295, 10.168], [6.331, 10.461, 2.872], [3.842, 3.723, 7.379], [0.381, 1.531, 12.567], [1.646, 0.756, 6.404], [5.458, 0.58, 8.977], [1.646, 11.111, 7.519], [1.31, 8.299, 0.767], [2.714, 11.717, 1.273], [12.876, 4.488, 0.722], [12.835, 0.075, 9.166], [6.975, 12.671, 2.481], [4.992, 0.94, 5.202], [1.416, 6.831, 2.639], [8.862, 9.017, 10.759], [3.993, 0.685, 12.4], [8.118, 5.445, 3.49], [4.606, 8.648, 5.369], [9.204, 3.371, 3.643], [8.268, 9.175, 2.523], [12.014, 7.523, 12.475], [4.696, 4.601, 2.304]], "Si": [[1.809, 3.032, 6.599], [3.228, 10.443, 10.493], [13.328, 1.372, 7.379], [3.17, 12.215, 12.761], [5.343, 1.978, 7.174], [13.052, 5.819, 2.585], [10.527, 8.118, 9.588], [7.557, 1.47, 8.89], [11.544, 9.33, 7.194], [8.602, 0.953, 12.219], [11.245, 6.091, 0.412], [2.415, 1.972, 13.478]]}}, "structure_relaxed_by_dft": {"cubic_cell_side_angstrom": 13.672, "positions_angstrom": {"Sb": [[7.445, 0.039, 4.728], [9.831, 11.613, 11.828], [8.355, 11.02, 7.676], [12.169, 12.139, 1.136], [1.477, 0.673, 10.18], [12.95, 0.979, 3.815], [6.159, 7.838, 10.466], [10.298, 3.069, 1.043]], "Se": [[7.427, 8.679, 1.119], [11.547, 1.301, 5.991], [1.922, 4.356, 4.774], [7.961, 2.101, 0.429], [10.147, 10.671, 0.571], [7.493, 12.768, 11.988], [10.163, 10.652, 5.846], [11.563, 7.377, 2.474], [8.563, 2.523, 10.524], [1.101, 8.377, 8.2], [1.241, 11.901, 11.372], [3.201, 4.065, 10.414], [10.878, 0.325, 12.323], [11.892, 6.502, 10.604], [9.943, 7.292, 7.605], [4.726, 2.324, 1.691], [11.57, 9.933, 9.243], [0.344, 3.432, 8.121], [9.617, 5.318, 13.56], [9.395, 13.317, 8.452], [6.197, 6.426, 8.307], [6.544, 11.622, 5.969], [6.123, 5.017, 3.913], [6.017, 5.681, 11.905], [4.647, 11.146, 11.717], [13.234, 4.745, 4.621], [10.814, 0.151, 2.658], [13.16, 8.62, 5.994], [2.714, 6.956, 6.654], [7.631, 2.766, 7.095], [0.424, 12.295, 4.144], [3.635, 9.293, 0.863], [5.463, 7.536, 0.621], [3.409, 11.387, 8.264], [12.716, 10.657, 3.191], [6.386, 8.179, 6.787], [2.808, 4.415, 12.7], [2.369, 2.126, 1.805], [2.534, 8.444, 10.334], [5.598, 3.844, 10.502], [5.498, 11.167, 2.688], [4.089, 3.687, 7.301], [0.328, 1.682, 12.267], [1.67, 0.797, 6.268], [5.643, 0.514, 8.877], [1.407, 10.491, 7.205], [1.886, 7.846, 0.641], [2.473, 12.069, 1.212], [13.265, 4.82, 0.816], [12.857, 0.012, 9.069], [6.946, 12.953, 2.285], [5.048, 1.059, 5.012], [1.702, 7.154, 2.945], [8.709, 8.466, 11.173], [3.901, 0.833, 12.229], [8.341, 5.558, 3.474], [4.182, 8.292, 5.667], [9.638, 3.601, 3.542], [7.007, 9.463, 3.295], [12.224, 7.847, 12.521], [5.131, 4.639, 1.791]], "Si": [[2.017, 3.027, 6.62], [2.941, 10.654, 10.335], [13.333, 1.345, 7.342], [3.081, 12.44, 12.857], [5.52, 1.894, 7.036], [13.409, 6.052, 2.745], [10.4, 7.996, 9.718], [7.823, 1.231, 8.804], [11.277, 9.133, 7.099], [8.701, 0.996, 12.264], [11.546, 6.317, 0.425], [2.341, 2.239, 13.199]]}}, "notes_on_the_results": {"why_null": "Values of r2scan_gap_ev and hse06_gap_ev that aren't known to be sound are left out."}, "run_times": ["the first learned potential's quench at 0.5 K/ps in LAMMPS, 4 melts to a run, 4 runs (400 atoms): 4,606 to 7,024 s each on 4 vCPUs (AMD EPYC).", "the second learned potential's quench at 0.5 K/ps in LAMMPS, 16 melts to a run: 7,184 s on 16 vCPUs (AMD EPYC).", "the second learned potential's quench of small cells in LAMMPS, 6 cells to a run: 99 s on 8 vCPUs (Intel Xeon).", "r²SCAN-D3 relaxation of the atoms in the DFT code, 6 cells to a run: 476 s on 16 vCPUs (Intel Xeon).", "HSE06 single point, 6 cells to a run: 256 s on 16 vCPUs (Intel Xeon).", "r²SCAN-D3 single point, 6 cells to a run: 144 s on 16 vCPUs (Intel Xeon)."]}